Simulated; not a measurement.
{"formula": "BaLaGe2", "space_group": "Cmcm", "property": "orbital make-up of the electronic states", "method": {"name": "r²SCAN, with Löwdin's projections of the states", "program": "our DFT code", "known_error": "In our tests on 61 crystals, our DFT code and VASP agreed within 0.05 eV on a centre and 1 point on a share nine times in ten, but another choice of orbitals often changes a share by 10 to 60% of itself, and typically moves a centre by 0.1 eV, or by 0.3 for an early metal's d and 0.7 for a metal's p."}, "notes": ["Our DFT code projects the states on free atoms' orbitals, made orthogonal by Löwdin's method, and our own script averages over energy, so counts and shares are approximate.", "A shell's centre is the mean energy of the middle 80% of its filled states, over all its element's atoms, and its marks are the means around their 10% and 90% points. Its count includes its share of the bonds, so a formally empty shell has one too.", "Energies are from the Fermi level, and states are counted down to −12 eV, or −17 for Ba 5p, La 5d, Ge 4s and Ge 4p. A shell may have gaps between its marks, so its centre is a mean and needn't be a level. Weight in a distant band can pull a mark far out, and the centre too.", "Densities of states are of both spins, and are converged to about 5%, except beside narrow peaks and in dips. Those at the Fermi level are averaged over about 0.1 eV, so beside a steep edge they take in its tail.", "The rest of the states lies in shells that aren't named, such as most elements' outer s, or in no orbital, as between the atoms. Most metals' empty p shells aren't projected on, so their neighbours' counts and shares take in part of that weight.", "The empty d shell of Ba is projected on for the shares, and not for the counts.", "The d shells of Ba and La are wide enough to take in part of the neighbours' states, so their weight in the filled states and at the Fermi level can be too high.", "The f shell of La is empty in the free atom, so its count is mixed in from other states, and its weight in the filled states and at the Fermi level depends much on the projection.", "These states are calculated without spin–orbit coupling, which would split Ba 5p."], "caution": "The crystal's structure or ground state is in some doubt; see the notes after the results.", "values": {"filled_shells": {"Ba 5p": {"electrons_per_atom": 5.9, "centre_eV": -14.1, "lower_mark_eV": -14.3, "upper_mark_eV": -13.9}, "La 5d": {"electrons_per_atom": 2.3, "centre_eV": -2.07, "lower_mark_eV": -7.7, "upper_mark_eV": -0.4}, "La 4f": {"electrons_per_atom": 0.1, "centre_eV": -1.71, "lower_mark_eV": -5.3, "upper_mark_eV": -0.4}, "Ge 4s": {"electrons_per_atom": 1.5, "centre_eV": -8.35, "lower_mark_eV": -10.4, "upper_mark_eV": -4.8}, "Ge 4p": {"electrons_per_atom": 3.0, "centre_eV": -2.44, "lower_mark_eV": -6.2, "upper_mark_eV": -1.2}}, "states_at_the_fermi_level_per_eV_per_atom": 0.25, "mean_states_per_eV_per_atom_in_ranges_from_the_fermi_level": {"−1.5 to 0 eV": 0.46, "−0.3 to 0 eV": 0.27, "0 to 0.3 eV": 0.44, "0 to 1.5 eV": 0.75}, "shares_at_the_fermi_level_percent": {"La 5d": 36, "Ba 5d": 26, "Ge 4p": 22, "La 4f": 5, "Ge 4s": 1, "the rest": 9}, "states_at_the_fermi_level_per_eV_per_atom_of_its_element": {"Ba 5d": 0.26, "La 5d": 0.36, "La 4f": 0.051, "Ge 4s": 0.007, "Ge 4p": 0.11}}, "structure": {"cell": {"a": 4.7, "b": 15.158, "c": 6.866}, "sites": [["Ba", "4c", 0, 0.223, 0.25], ["La", "4c", 0, 0.9547, 0.25], ["Ge", "8f", 0, 0.4194, 0.5612]], "relaxed_in": "r²SCAN", "starting_structure": "a guess, made by putting other elements into another crystal's structure, and relaxing or resizing it with learned potentials"}, "ground_state": {"method": "r²SCAN", "program": "our DFT code", "energy_above_hull_meV_per_atom": 1, "magnetic_order": "antiferromagnetic"}, "notes_on_the_results": {"notes": ["Within 1.5 eV of the Fermi level the density of states, per eV and atom and averaged over about 0.1 eV, is highest (1.20) at the upper end of that range. Within 1.5 eV of the Fermi level it is lowest (0.24) at −0.05 eV.", "The remaining notes are on the crystal's structure and ground state.", "Only some starts reach its moments, and DFT often gives such a metal moments that the real one lacks, so this one's may not be real."]}, "run_times": {"this_property": ["Our DFT code, r²SCAN single point with density of states, 2 runs (16 atoms, 5×5×5 k-mesh, 9×9×9 k-mesh for the density of states, spin-polarised): 3.4 to 3.5 min each on 16 vCPUs (AMD EPYC).", "Of these, the runs added for the analysis of the shells (methods run: r²SCAN) used 55 vCPU-minutes.", "Of these, the runs added for the analysis of the Fermi level (methods run: r²SCAN) used 55 vCPU-minutes.", "A calculation may also rest on runs that weren't added for it."]}}